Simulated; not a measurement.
{"title": "Diffusion of Ti through ZrC, as an interstitial", "series": ["Guests in ZrC, between the sites", "Ti in conducting carbides, between the sites"], "method": "Plane-wave PAW DFT in our DFT code, in a neutral periodic cell of the ideal crystal, of fixed size, at 0 K, with no zero-point energy or spin–orbit coupling. The learned potential PET-OMat-S 1.0 proposed starting structures, and gives none of the values. r²SCAN relaxed them with quicker settings: a 2×2×2 k-mesh, a smearing of 0.2 eV, coarser grids, larger cores for a host's late metals, and plane waves that fade out around 390 eV. r²SCAN's energies are single points at those structures, on a 5×5×5 mesh (interpolated from a coarser one) with that cutoff at 390 eV and a search for lower electronic and magnetic states, and are extrapolated from a smearing of 0.1 eV to none. PBEsol, RPBE and optB86b-vdW gave single points on the coarse mesh, with spin only where r²SCAN has moments and with those structures stretched to each one's own lattice, and take r²SCAN's correction for the mesh. ", "search": "The potential found 10 forms and tried 23 paths between them. r²SCAN then made 13 relaxations, screened the saddles that could matter by single points, and made 2 climbing-image elastic bands, from bent starts. No saddle's vibrations were calculated. The search lets the guest push out a host atom that stays near, but adds no other defect to the ideal crystal. This is diffusion through the perfect lattice, while in a real film grain boundaries are often much faster.", "definitions": "The migration barrier is the highest saddle of the lowest path found on which the guest can travel without end, over the defect's lowest form. The highest saddle over the guest's own element is the solution energy plus the barrier. The guest comes from hexagonal close-packed Ti. The host's formation energy takes its carbon from diamond. A relaxation volume is by how much the defect would swell a free crystal, and directions are on the conventional cell's three axes.", "known_errors": "Interstitials' barriers in compounds haven't been checked against measurements. In tests, a final mesh 1.6 times as dense moved 9 barriers by 0.01 eV on average (0.4% of their size, and 0.03 eV at most), and 21 vacancies' formation energies by 0.03 eV on average (1.4% of their size, and 0.13 eV at most). Cells of twice the size moved 14 barriers by 0.09 eV on average (3.0% of their size, and 0.39 eV at most), and 12 vacancies' formation energies by 0.07 eV on average (2.3% of their size, and 0.29 eV at most). VASP in our DFT code's place moved 7 barriers by 0.01 eV on average (0.3% of their size, and 0.02 eV at most), and 4 vacancies' formation energies by 0.01 eV on average (0.3% of their size, and 0.02 eV at most). The search can miss a lower path or form. Of 53 routes that a test searched again, twice as hard and with other potentials, 4 ended with a saddle or a resting form over 0.1 eV lower, and 2 with one that much higher, by up to 23% of the barrier. ", "host": {"name": "ZrC", "structure": "rock salt", "space_group": "Fm-3m (225)", "r²SCAN lattice constants, Å": [4.712, 4.712, 4.712], "r²SCAN bulk modulus, GPa": 230, "supercell": "128 sites, at least 13.33 Å from their images", "formation energy, eV per atom": {"r²SCAN": -1.06, "PBEsol": -0.93, "RPBE": -0.92, "optB86b-vdW": -0.99}, "r²SCAN mean Bader charges, e": {"Zr": 2.0, "C": -2.0}, "r²SCAN chemical potentials, in eV from the pure elements'": {"Zr-rich (where C vacancies cost nothing)": {"Zr": -0.98, "C": -1.14}, "C-rich": {"Zr": -2.13, "C": 0.0}}}, "values": {"migration barrier, eV": {"r²SCAN": 1.87, "PBEsol": 1.58, "RPBE": 1.61, "optB86b-vdW": 1.62}, "solution energy, eV": {"r²SCAN": 5.89, "PBEsol": 6.25, "RPBE": 6.11, "optB86b-vdW": 6.15}, "highest saddle over the guest's own element, eV": {"r²SCAN": 7.76, "PBEsol": 7.83, "RPBE": 7.72, "optB86b-vdW": 7.77}, "directions": "That barrier is for travel in all three dimensions.", "agreement": "r²SCAN, PBEsol, RPBE and optB86b-vdW put the migration barrier from 1.58 to 1.87 eV, a spread of 16% of r²SCAN's value."}, "rates": {"about": "Each is log₁₀ of a rate in s⁻¹, as ν exp(−E/kT) with that functional's energy. ν is 5.9 THz, the frequency in a sine-shaped well of the limiting hop's r²SCAN height, length and mass. That leaves out the entropy and the number of equivalent hops, which can add two or more decades, and an error of 0.1 eV is 0.75 decades at 400 °C.", "one interstitial's passages over the highest saddle": {"100 °C": {"r²SCAN": -12.4, "PBEsol": -8.6, "RPBE": -9.0, "optB86b-vdW": -9.1}, "400 °C": {"r²SCAN": -1.2, "PBEsol": 0.9, "RPBE": 0.7, "optB86b-vdW": 0.6}, "800 °C": {"r²SCAN": 4.0, "PBEsol": 5.3, "RPBE": 5.2, "optB86b-vdW": 5.2}}}, "the lowest form, in r²SCAN": {"form": "The guest lies off the sites, 2.03 Å from the nearest.", "guest's nearest atoms' distances, Å": {"C": [2.01, 2.01, 2.01, 2.01], "Zr": [2.43, 2.43, 2.43, 2.43]}, "guest's Bader charge, e": 1.27, "guest's Bader volume, Å³": 7.7, "guest's moment, μB": 0.0, "relaxation volume, Å³": 21.1, "atoms around the guest (x y z from it, Å)": "C 1.16 -1.16 1.16; C -1.16 1.16 1.16; C 1.16 1.16 -1.16; C -1.16 -1.16 -1.16; Zr -1.41 1.39 -1.41; Zr -1.41 -1.41 1.39; Zr 1.39 -1.41 -1.41; Zr 1.40 1.40 1.40"}, "the highest saddle, in r²SCAN": {"on a hop in which": "the guest moves 2.35 Å", "guest's nearest atoms' distances, Å": {"C": [1.94, 1.94], "Zr": [2.24, 2.24]}, "guest's Bader charge, e": 1.17, "guest's Bader volume, Å³": 8.7, "guest's moment, μB": 0.45, "relaxation volume, Å³": 22.0, "atoms around the guest (x y z from it, Å)": "C 1.37 -1.37 0.00; C -1.37 1.37 0.00; Zr -1.59 -1.59 -0.01; Zr 1.59 1.59 0.01; C -1.16 -1.16 2.23; C 1.17 1.17 -2.23; C -1.16 -1.16 -2.25; C 1.17 1.17 2.25; Zr -1.22 1.22 2.37; Zr 1.22 -1.22 2.37; Zr -1.22 1.22 -2.37; Zr 1.22 -1.22 -2.37"}, "path": {"about": "Energies here are r²SCAN's with the quicker settings, over form A, which is the lowest with the final ones. These hops can be repeated without end, and each round advances the guest by 2.36 Å along [0 0 1] on average.", "forms": {"A": {"energy, eV": 0.0, "form": "The guest lies off the sites, 2.03 Å from the nearest."}}, "hops": [{"from": "A", "to": "A", "in which": "the guest moves 2.35 Å", "top, eV": 1.88}]}, "run_times": ["r²SCAN relaxation of the perfect supercell, in our DFT code (128 atoms): 56 s on 16 vCPUs (AMD EPYC).", "r²SCAN single points at the full cutoff, on the fine mesh with a search for lower electronic states, and on the coarse mesh, in our DFT code (128 atoms): 667 s on 16 vCPUs (AMD EPYC).", "single points in PBEsol, RPBE, optB86b-vdW, in our DFT code (128 atoms): 83 s on 8 vCPUs (AMD EPYC).", "relaxations of a reference crystal or molecule in each functional, in our DFT code, 8 runs (2 to 8 atoms): 4 to 13 s each on 8 vCPUs (AMD EPYC).", "a search for forms and paths with the learned potential PET-OMat-S 1.0, which only proposes structures (129 atoms): 335 s on 8 vCPUs (Intel Xeon).", "a stretch of the search for the lowest path, which is many r²SCAN relaxations and elastic bands, in our DFT code (129 atoms): 96 s on one H100.", "r²SCAN single points at the full cutoff, on the fine mesh with a search for lower electronic states, and on the coarse mesh, in our DFT code, 2 runs (129 atoms): 26 to 49 s each on one H100.", "single points in PBEsol, RPBE, optB86b-vdW, in our DFT code (129 atoms): 42 s on one H100.", "single points in HSE06, in our DFT code (129 atoms): 64 s on one H100."]}